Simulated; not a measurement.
{"material": "amorphous Ge₂₆As₂₂Te₃₃.₈Se₁₈.₂", "family": "chalcogenide glasses", "design": {"Ge": 26, "As": 22, "Sb": 0, "Si": 0, "Ga": 0, "chalcogens": {"Te": 65, "Se": 35}}, "nominal_atomic_percent": {"Ge": 26, "As": 22, "Te": 33.8, "Se": 18.2}, "method": "One small cell of this glass, which a learned potential quenched from the melt. r²SCAN-D3 in the DFT code relaxed the atoms without spin, in a cell whose volume the potential had set, and HSE06 was run on the result. A gap lies between a cell's highest filled and lowest empty levels at Γ. The gap without tail states leaves about four orbitals per hundred atoms out of each band. The formation energy is from the elements' crystals, with no correction. The quench is many orders of magnitude faster than any real melt's, and the glass has no hydrogen or pores, so a deposited film may be denser or lighter. This composition may crystallise or unmix when it is really melted. In tests r²SCAN-D3 lowered the potential's resting cells by 20 to 75 meV/atom, so the potential's structures are approximate.", "check_against_measurements": "None of these values has been checked against measurements.", "atoms_in_the_cell": {"As": 18, "Ge": 21, "Se": 14, "Te": 27}, "shows_crystalline_order": false, "formation_energy_ev_per_atom": 0.03, "r2scan_gap_ev": 0.326, "r2scan_gap_without_tail_states_ev": 0.998, "hse06_gap_ev": 0.551, "hse06_gap_without_tail_states_ev": 1.356, "relaxation": {"converged": true, "steps": 15, "energy_change_ev": -1.771, "largest_force_left_ev_per_angstrom": 0.05}, "structure_from_the_learned_potential": {"cubic_cell_side_angstrom": 13.606, "positions_angstrom": {"As": [[7.409, 5.681, 4.74], [9.743, 13.157, 6.154], [5.126, 6.803, 12.58], [1.86, 4.893, 4.829], [10.816, 10.114, 0.799], [7.589, 8.389, 10.078], [8.535, 7.88, 4.767], [6.969, 8.671, 7.666], [10.116, 4.411, 12.301], [1.776, 6.232, 8.537], [11.457, 7.825, 11.955], [3.313, 6.949, 6.707], [11.728, 6.318, 9.993], [0.82, 6.806, 3.571], [13.489, 4.7, 10.75], [9.222, 4.271, 5.668], [6.744, 6.202, 7.059], [12.505, 4.148, 12.942]], "Ge": [[1.597, 12.314, 0.382], [12.146, 12.196, 11.7], [6.984, 3.198, 0.431], [5.732, 9.886, 10.783], [12.292, 11.217, 8.154], [0.48, 0.992, 8.638], [0.931, 4.429, 7.103], [13.291, 7.497, 8.499], [7.743, 7.746, 1.644], [6.367, 5.756, 0.861], [4.131, 12.524, 0.046], [4.555, 3.249, 12.97], [12.497, 2.786, 9.509], [11.269, 5.615, 4.969], [4.658, 1.379, 2.646], [4.505, 8.904, 7.72], [5.61, 0.102, 11.921], [12.22, 7.855, 6.306], [12.938, 9.834, 11.637], [5.92, 12.414, 7.057], [11.667, 12.942, 2.68]], "Se": [[9.4, 3.601, 0.828], [10.976, 12.571, 9.651], [3.172, 1.944, 0.844], [2.18, 2.549, 7.929], [6.611, 2.696, 2.799], [12.06, 4.222, 3.087], [8.767, 5.165, 7.869], [4.659, 5.004, 7.318], [3.681, 9.074, 9.92], [12.233, 3.839, 7.312], [10.817, 9.731, 6.98], [7.473, 0.89, 13.137], [6.706, 8.811, 3.53], [0.33, 9.738, 9.356]], "Te": [[10.774, 10.589, 3.389], [0.529, 2.886, 3.806], [3.776, 11.036, 6.42], [10.179, 2.323, 10.668], [10.312, 1.098, 4.094], [7.755, 11.66, 5.331], [6.745, 5.98, 10.695], [6.578, 12.196, 9.839], [8.477, 1.269, 7.694], [1.832, 13.029, 10.258], [4.638, 2.123, 10.652], [10.576, 12.73, 0.17], [10.089, 7.057, 2.767], [5.305, 12.51, 2.396], [3.051, 5.296, 12.377], [8.299, 9.753, 0.056], [5.007, 10.014, 13.298], [5.826, 1.359, 6.473], [2.991, 7.608, 2.306], [0.35, 0.513, 12.322], [3.345, 1.551, 4.868], [13.487, 12.987, 6.625], [0.718, 12.816, 2.817], [1.172, 9.773, 13.443], [12.909, 6.6, 0.147], [0.809, 8.848, 5.233], [4.522, 5.377, 2.726]]}}, "structure_relaxed_by_dft": {"cubic_cell_side_angstrom": 13.606, "positions_angstrom": {"As": [[7.625, 5.85, 4.311], [9.795, 13.12, 6.359], [5.262, 6.81, 12.56], [1.866, 4.801, 4.829], [10.832, 10.525, 0.908], [7.628, 8.471, 9.873], [8.718, 8.039, 4.708], [6.842, 8.656, 7.48], [10.274, 4.279, 12.454], [1.822, 6.293, 8.588], [11.452, 7.706, 12.045], [3.106, 7.07, 6.583], [11.715, 6.292, 10.055], [0.77, 6.728, 3.607], [13.477, 4.672, 10.767], [8.962, 4.177, 5.483], [6.681, 6.266, 6.72], [12.685, 4.065, 13.008]], "Ge": [[1.422, 12.218, 0.4], [11.271, 11.795, 11.744], [6.984, 3.032, 0.45], [5.714, 9.834, 10.726], [12.408, 11.175, 8.096], [0.4, 1.077, 8.698], [0.901, 4.499, 7.115], [13.256, 7.478, 8.504], [7.681, 7.95, 1.49], [6.454, 5.727, 0.851], [4.02, 12.508, 13.472], [4.61, 3.182, 12.917], [12.387, 2.863, 9.481], [11.04, 5.36, 4.388], [4.556, 1.272, 2.68], [4.377, 9.012, 7.54], [5.614, 0.081, 11.798], [12.149, 7.742, 6.306], [12.782, 9.785, 11.642], [5.933, 12.653, 7.03], [11.898, 12.962, 3.186]], "Se": [[9.455, 3.261, 0.856], [11.044, 12.527, 9.472], [3.199, 1.888, 0.784], [2.112, 2.56, 7.937], [6.551, 2.595, 2.777], [12.019, 3.885, 2.732], [8.71, 5.325, 7.611], [4.756, 5.257, 7.561], [3.672, 9.18, 9.792], [12.172, 3.936, 7.311], [10.921, 9.74, 6.967], [7.495, 0.756, 13.052], [6.825, 8.967, 3.563], [0.319, 9.687, 9.379]], "Te": [[11.0, 10.542, 3.588], [0.635, 2.788, 3.75], [3.826, 11.28, 6.298], [10.238, 2.199, 10.805], [10.622, 1.187, 4.542], [7.76, 11.681, 5.489], [7.155, 6.102, 10.888], [6.698, 12.162, 9.864], [8.543, 1.255, 7.846], [1.576, 13.206, 10.485], [4.797, 2.145, 10.542], [10.659, 13.184, 0.907], [10.128, 7.249, 2.527], [5.17, 12.409, 2.174], [3.22, 5.241, 12.201], [8.255, 10.152, 0.115], [4.763, 9.951, 13.173], [5.99, 1.645, 6.587], [3.044, 7.586, 2.542], [13.243, 13.59, 12.523], [3.338, 1.58, 4.947], [0.149, 12.937, 6.692], [0.955, 12.841, 2.944], [0.979, 9.665, 13.505], [13.067, 6.541, 0.165], [0.858, 8.708, 5.316], [4.573, 5.29, 2.723]]}}, "run_times": ["a learned potential's quench at 0.5 K/ps in LAMMPS, 4 melts to a run, 4 runs (400 to 401 atoms): 5,199 to 5,375 s each on 4 vCPUs (AMD EPYC).", "a learned potential's quench of 6 small cells in LAMMPS (81 atoms): 192 s on 4 vCPUs (AMD EPYC).", "r²SCAN-D3 relaxation, 6 runs (80 to 83 atoms): 167 to 511 s each on 16 vCPUs (Intel Xeon).", "r²SCAN-D3 single point, 6 runs (80 to 83 atoms): 11 to 28 s each on 16 vCPUs (AMD EPYC, Intel Xeon).", "HSE06 single point, 6 runs (80 to 83 atoms): 35 to 108 s each on 16 vCPUs (AMD EPYC, Intel Xeon)."]}